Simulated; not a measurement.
{"formula": "KCmSe2", "space_group": "R-3m", "property": "effective masses", "method": {"name": "r²SCAN+rVV10 without spin–orbit coupling or phonons, as the bare bands' conductivity masses, averaged over each edge's carriers at 300 K", "program": "The DFT code and BoltzTraP2 26.3.1", "known_error": "We have no test on magnets or on f bands, whose masses depend strongly on the functional."}, "notes": ["A carrier's mass is the harmonic mean over directions.", "The distance to the next band is the least at one k-point, among the states within 0.1 eV of the edge.", "The masses are averaged over magnetic domains.", "The moments are held in their order, which a real crystal may have lost at 300 K. Another order, even of nearly the same energy, can halve or double a heavy mass.", "The magnetic cell is 4 times as large as the crystal's primitive cell. That folds the bands, so the next band can be the same one, brought from another wavevector.", "In reality an actinide's 5f bands are much changed by spin–orbit coupling and by correlation, which are left out, so the figures for any edge that is made of them are only a rough guide.", "The remaining notes are on the crystal's structure and ground state.", "Nearly all the compounds of Cm from which the hull is built are copies of like elements' compounds, so a missing competing phase is likelier than usual.", "The gap in r²SCAN+rVV10 is typically 20 to 30% too narrow, by our tests.", "With spin–orbit coupling a gap in r²SCAN+rVV10 is usually too narrow, so it needn't be nearer the real one than the gap without.", "r²SCAN+rVV10 can choose the wrong magnetic order, or give one to a crystal that really has none."], "structure": {"cell": {"a": 4.26, "c": 22.684}, "sites": [["K", "3a", 0, 0, 0], ["Cm", "3b", 0, 0, 0.5], ["Se", "6c", 0, 0, 0.2372]], "relaxed_in": "r²SCAN+rVV10", "starting_structure": "a guess, made by putting other elements into another crystal's structure, with its cell estimated from like compounds, by learned potentials and a fit to DFT's volumes"}, "values": {"electron_mass_mₑ": 0.83, "electron_density_of_states_mass_mₑ": 1.8, "effective_density_of_conduction_states_at_300_K_per_cm3": 6e+19, "distance_to_the_next_conduction_band_of_its_spin_eV": 0.0, "hole_mass_mₑ": 0.96, "hole_masses_by_direction_mₑ": {"in the ab plane": 0.71, "along c": 3.3}, "hole_density_of_states_mass_mₑ": 1.6, "effective_density_of_valence_states_at_300_K_per_cm3": 5.1e+19, "distance_to_the_next_valence_band_of_its_spin_eV": 0.0}, "ground_state": {"method": "r²SCAN+rVV10", "program": "dft", "energy_above_hull_meV_per_atom": 0, "magnetic_order": "antiferromagnetic"}, "notes_on_the_results": {"notes": ["Two bands of one spin meet at the conduction bottom, to within 5 meV."]}, "run_times": {"this_property": ["r²SCAN+rVV10 single point with band energies, 7 runs (16 atoms, 128 k-points, spin-polarised): from 47 s (bands at 1 k-point) to 6.8 min (bands at 320 k-points) on 16 vCPUs (Intel Xeon), summing to 26 min.", "BoltzTraP2, band interpolation and Boltzmann transport (16 atoms, 18 bands, 787 irreducible k-points): 33 s on 4 vCPUs (Intel Xeon).", "Together these used 7.0 vCPU-hours."]}}